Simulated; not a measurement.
{"material": "P6₃/mmc Ti₃Al(10-10) on P2₁2₁2 As₂SO₆(001)", "family": "metals on semiconductors and insulators", "design": {"substrate": "As2SO6", "film": "Ti3Al", "fit": 1}, "method": "One abrupt interface between two stoichiometric slabs in vacuum, at 0 K, with the film strained to the substrate. Indices are on the axes of each space group's standard setting. Each crystal was relaxed beforehand in r²SCAN+rVV10 in VASP. The learned potential PET-MAD ranked its faces and endings, and with D3 chose the arrangement, and but for magnetic metals and some other magnets set the film's thinning and inner displacements and each slab's far face, which DFT holds as they are. r²SCAN+rVV10 in our DFT code (PAW, 480 eV, dipole correction) relaxed up to 6 Å on each side of the interface, and the same atoms of each slab alone, for up to three pairs of endings. The values are those of the pair with the highest work of separation less the cost of its two cuts, which is the potential's less what the bare slabs gain in DFT. Band edges are those of the unstrained bulk crystals in HSE06, plus any spin–orbit shift from r²SCAN in VASP, lined up by the atoms' potentials in each slab's middle, and followed to the interface along any field there.", "check_against_measurements": {"summary": "The barriers were compared with published measurements on 249 pairs, whatever face was measured and with a pair's two barriers related by its measured gap, and were 0.45 eV off for electrons and 0.53 for holes (root mean square), with the largest misses on wide gaps. Their differences between two substrates under one metal beat predicting none, though for electrons only narrowly without the gaps of over 5 eV, but those between two metals on one substrate didn't: they were 0.44 eV off against 0.38, though 70% of those measured at 0.2 eV or more had the right sign. The works were compared with those of 62 pairs, mostly from liquid drops on ceramics or glass and then raised by 28% (the median by which the solid metals' calculated surface energies exceed their liquids' measured surface tensions), and were 0.76 J/m² too high on average, most of all on nitrides, SiC and diamond, and their differences were worse than predicting none (1.04 against 0.54 J/m²). The dipole is unchecked. Where two metals' barriers were calculated to differ by 0.65 eV or more, the measured difference was typically a third of that, so a ranking of metals is the calculation's, and may not hold in real contacts. The 25 electron barriers that were calculated at 0.6 eV or less, with 1.5 eV or more for holes, were 0.5 eV too low on average. About a fifth of the library was added after this comparison: most of its magnets, ordered alloys and semimetals, every crystal of over 24 atoms, and those with Pr, Nd or a noble gas. Eleven electron barriers with those metals, seven of them Cr's, were then 0.77 eV off, or 0.43 without Cr on BN, which was 2.2 eV too low. Three more were stopped unfinished.", "properties": {"electron barrier": {"bar": "missed, with an error in a change of substrate of 0.63 eV, against a bar of 0.40 and 1.31 for predicting no change", "least_change_taken_as_resolved": "0.65 eV"}, "hole barrier": {"bar": "missed, with an error in a change of substrate of 0.80 eV, against a bar of 0.40 and 1.71 for predicting no change", "least_change_taken_as_resolved": "0.8 eV"}}, "failed": {"a barrier's change between two metals on one substrate": "an error of 0.44 eV, against a bar of 0.40 and 0.38 for predicting no change", "work of separation": "an error in a change of 1.04 J/m², against a bar of 0.45 and 0.54 for predicting no change"}}, "known_limit": "Against measurements of liquid metals on crystals with a gap, this method's works of separation did worse than predicting no change. They are those of ideal, clean faces, and can be many times the measured ones, above all on diamond, SiC and nitrides.", "warnings": ["Nothing tests how far the two crystals would react in time, or whether this interface could be grown. Other faces, endings or oxygen contents can give very different values."], "caution": "Some of these results are doubtful; see the notes after them.", "substrate": {"formula": "As2SO6", "space_group": "P2_12_12", "lattice_lengths_A": [4.614, 11.477, 4.665], "face": "(001)", "cells_in_the_ending": 1, "outer_planes_before_relaxing": "O₂, As₂S at 0.8 Å, O₂ at 1.1 Å, O₄ at 1.7 Å", "on_the_relaxed_bare_face": "each element's outermost atom lies at a depth of 0.0 Å for O, 0.8 Å for S and 0.8 Å for As", "hse06_gap_eV": 5.72, "r2scan_rvv10_gap_without_spin_orbit_coupling_eV": 4.84, "spin_orbit_coupling_included": true, "bare_ionisation_energy_eV": 7.87, "bare_electron_affinity_eV": 2.15}, "film": {"formula": "Ti3Al", "space_group": "P6_3/mmc", "lattice_lengths_A": [5.74, 5.74, 4.624], "face": "(10-10)", "cells_in_the_ending": 1, "outer_planes_before_relaxing": "Ti₂, TiAl at 0.8 Å, TiAl at 2.5 Å", "on_the_relaxed_bare_face": "each element's outermost atom lies at a depth of 0.0 Å for Ti and 0.6 Å for Al", "note": "The lattice lengths are the unstrained crystal's, and the bare levels the strained film's.", "bare_work_function_eV": 3.53}, "fit": "2 cells of Ti₃Al(10-10) on 1 of As₂SO₆(001), with [0001] along [100], in 53.0 Å² and 120 atoms; the film is strained by +0.0% and −0.2% in the plane and +0.2% along its normal", "values": {"electron_barrier_eV": 3.38, "hole_barrier_eV": 2.34, "work_of_separation_J_per_m2": 3.07, "shortest_distance_across_A": 1.92, "interface_dipole_eV": -2.0}, "standard_errors": {}, "definitions": {"electron_barrier_eV": "The substrate's conduction edge less the Fermi level.", "hole_barrier_eV": "The Fermi level less the substrate's valence edge.", "work_of_separation_J_per_m2": "The energy to part the interface into two relaxed slabs, with the film still strained.", "shortest_distance_across_A": "The shortest distance between an atom of the substrate and one of the film.", "interface_dipole_eV": "How far joining raises the film's levels against the substrate's, from where a common vacuum level puts them."}, "search": ["the learned potential PET-MAD, with D3's dispersion, relaxed 32 placings of 2 pairs of endings, and has a work of separation of 3.21 J/m² for this one", "As₂SO₆ ends, before relaxing and in one cell of its face, in O₂, As₂S at 0.8 Å, O₂ at 1.1 Å, O₄ at 1.7 Å", "Ti₃Al ends, before relaxing and in one cell of its face, in Ti₂, TiAl at 0.8 Å, TiAl at 2.5 Å"], "other_endings": ["in the same DFT with Ti₃Al ending in TiAl, Ti₂ at 0.8 Å, Ti₂ at 2.5 Å, which ranks 1.22 J/m² behind: electron barrier 3.21 eV, hole barrier 2.51 eV, dipole −1.15 eV and work of separation 1.76 J/m², with a bare work function of 4.21 eV for Ti₃Al and Ti–O nearest across (its joined cell's furthest atom, of As, moved 3.16 Å; less sure, for a rearranged joined cell and the start of a reaction or of mixing)"], "bonding": "shortest distance across 1.92 Å (Ti–O, the film's atom first); contacts within 1.17 times their covalent radii and 0.7 Å of both atoms' shortest: Ti–O 20.8 per nm² at 1.92–2.50 Å, Ti–As 11.3 per nm² at 2.44–2.66 Å, Al–As 1.9 per nm² at 2.50 Å", "structure": {"cell_A": [[4.614, 0.0, 0.0], [0.0, 11.477, 0.0], [0.0, 0.0, 46.08]], "symbols": "O O S As As O O O O O O O O As As S O O O O S As As O O O O O O O O As As S O O O O S As As O O O O O O O O As As S O O O O S As As O O O O O O O O As As S O O Ti Ti Al Ti Ti Al Ti Ti Ti Ti Al Ti Ti Al Ti Ti Ti Ti Al Ti Ti Al Ti Ti Ti Ti Al Ti Ti Al Ti Ti Ti Ti Al Ti Ti Al Ti Ti Ti Ti Al Ti Ti Al Ti Ti", "substrate_atoms": 72, "positions_from_the_learned_potential_A": [[2.85, 4.64, 7.08], [1.69, 6.8, 7.07], [2.29, 5.74, 7.83], [3.34, 2.29, 7.87], [1.27, 9.22, 7.87], [0.4, 2.79, 8.13], [4.21, 8.74, 8.13], [3.41, 6.27, 8.74], [1.24, 5.24, 8.84], [1.09, 10.94, 8.72], [3.56, 0.54, 8.69], [2.7, 2.99, 9.38], [1.91, 8.48, 9.36], [1.04, 3.54, 9.64], [3.58, 7.93, 9.62], [0.0, 0.01, 9.65], [0.57, 1.08, 10.44], [4.02, 10.43, 10.43], [2.89, 4.67, 11.75], [1.73, 6.8, 11.74], [2.31, 5.74, 12.52], [3.38, 2.21, 12.59], [1.23, 9.27, 12.59], [0.43, 2.75, 12.87], [4.18, 8.73, 12.87], [3.38, 6.26, 13.46], [1.23, 5.21, 13.46], [1.08, 10.95, 13.49], [3.54, 0.53, 13.49], [2.74, 2.99, 14.08], [1.87, 8.48, 14.08], [1.08, 3.53, 14.36], [3.54, 7.95, 14.36], [0.0, 0.0, 14.43], [0.58, 1.07, 15.21], [4.04, 10.41, 15.21], [2.88, 4.67, 16.41], [1.73, 6.81, 16.41], [2.31, 5.74, 17.19], [3.38, 2.21, 17.26], [1.23, 9.27, 17.26], [0.43, 2.75, 17.53], [4.18, 8.73, 17.53], [3.38, 6.26, 18.13], [1.23, 5.21, 18.13], [1.08, 10.95, 18.15], [3.54, 0.53, 18.15], [2.74, 2.99, 18.75], [1.87, 8.48, 18.75], [1.08, 3.53, 19.03], [3.54, 7.95, 19.03], [0.0, 0.0, 19.09], [0.58, 1.07, 19.87], [4.04, 10.4, 19.88], [2.24, 5.29, 20.81], [2.0, 7.6, 21.43], [1.5, 6.16, 21.69], [2.5, 3.0, 22.55], [1.45, 9.15, 22.32], [4.0, 3.7, 22.95], [4.51, 8.63, 22.89], [1.99, 5.9, 23.12], [0.08, 6.1, 21.63], [0.41, 11.2, 23.4], [3.39, 1.2, 22.51], [1.91, 2.67, 24.23], [2.17, 8.67, 23.96], [4.18, 4.53, 24.67], [4.5, 7.72, 24.58], [3.88, 0.51, 23.71], [4.21, 1.45, 24.87], [2.72, 11.23, 24.28], [4.36, 9.97, 39.01], [4.36, 6.97, 39.0], [2.06, 8.47, 38.34], [2.06, 11.34, 38.21], [4.37, 8.47, 36.71], [4.36, 5.6, 36.61], [2.06, 9.93, 35.84], [2.06, 7.02, 35.84], [4.37, 7.02, 34.14], [4.37, 9.93, 34.14], [2.06, 11.34, 33.33], [2.06, 8.47, 33.29], [4.37, 5.6, 31.71], [4.37, 8.47, 31.66], [2.06, 7.06, 30.85], [2.06, 9.88, 30.85], [4.38, 9.86, 29.27], [4.37, 7.05, 29.27], [2.07, 8.46, 28.34], [2.12, 11.24, 28.17], [4.37, 8.52, 26.91], [4.38, 5.75, 26.86], [2.15, 9.69, 25.61], [2.22, 6.76, 24.84], [4.36, 4.24, 39.01], [4.36, 1.23, 39.0], [2.06, 2.73, 38.34], [2.06, 5.6, 38.21], [4.37, 2.73, 36.71], [4.36, 11.34, 36.61], [2.06, 4.19, 35.84], [2.06, 1.28, 35.84], [4.37, 1.28, 34.14], [4.37, 4.19, 34.14], [2.06, 5.6, 33.33], [2.06, 2.73, 33.29], [4.37, 11.34, 31.71], [4.37, 2.73, 31.66], [2.06, 1.32, 30.85], [2.06, 4.14, 30.85], [4.37, 4.14, 29.15], [4.36, 1.3, 29.14], [2.03, 2.71, 28.26], [2.07, 5.63, 28.22], [4.28, 2.73, 26.68], [4.45, 11.2, 26.82], [1.92, 3.99, 25.72], [2.04, 1.29, 25.71]], "relaxed_positions_A": [[2.85, 4.64, 7.08], [1.69, 6.8, 7.07], [2.29, 5.74, 7.83], [3.34, 2.29, 7.87], [1.27, 9.22, 7.87], [0.4, 2.79, 8.13], [4.21, 8.74, 8.13], [3.41, 6.27, 8.74], [1.24, 5.24, 8.84], [1.09, 10.94, 8.72], [3.56, 0.54, 8.69], [2.7, 2.99, 9.38], [1.91, 8.48, 9.36], [1.04, 3.54, 9.64], [3.58, 7.93, 9.62], [0.0, 0.01, 9.65], [0.57, 1.08, 10.44], [4.02, 10.43, 10.43], [2.89, 4.67, 11.75], [1.73, 6.8, 11.74], [2.31, 5.74, 12.52], [3.38, 2.21, 12.59], [1.23, 9.27, 12.59], [0.43, 2.75, 12.87], [4.18, 8.73, 12.87], [3.38, 6.26, 13.46], [1.23, 5.21, 13.46], [1.08, 10.95, 13.49], [3.54, 0.53, 13.49], [2.74, 2.99, 14.08], [1.87, 8.48, 14.08], [1.08, 3.53, 14.36], [3.54, 7.95, 14.36], [0.0, 0.0, 14.43], [0.58, 1.07, 15.21], [4.04, 10.41, 15.21], [2.88, 4.67, 16.41], [1.73, 6.81, 16.41], [2.31, 5.74, 17.19], [3.38, 2.21, 17.26], [1.23, 9.27, 17.26], [0.43, 2.75, 17.53], [4.18, 8.73, 17.53], [3.38, 6.26, 18.13], [1.23, 5.21, 18.13], [1.08, 10.95, 18.15], [3.54, 0.53, 18.15], [2.74, 2.99, 18.75], [1.87, 8.48, 18.75], [1.08, 3.53, 19.03], [3.54, 7.95, 19.03], [0.0, 0.0, 19.09], [0.59, 1.07, 19.86], [4.04, 10.4, 19.88], [2.26, 5.0, 21.05], [2.09, 7.39, 21.39], [1.51, 6.01, 21.78], [2.71, 2.91, 22.38], [1.43, 9.02, 22.11], [4.09, 3.76, 22.89], [4.5, 8.49, 22.68], [1.89, 5.86, 23.25], [0.1, 6.0, 21.56], [0.4, 10.77, 23.85], [4.14, 1.13, 22.56], [1.96, 2.71, 24.0], [2.15, 8.78, 23.76], [4.16, 4.48, 24.66], [4.45, 7.75, 24.47], [4.08, 0.39, 23.79], [4.37, 1.27, 25.04], [2.68, 11.44, 24.07], [4.28, 10.0, 38.96], [4.28, 6.99, 38.95], [1.98, 8.49, 38.29], [1.98, 11.36, 38.16], [4.29, 8.49, 36.65], [4.28, 5.62, 36.55], [1.98, 9.95, 35.79], [1.98, 7.04, 35.79], [4.29, 7.04, 34.09], [4.29, 9.95, 34.09], [1.98, 11.36, 33.28], [1.98, 8.49, 33.24], [4.29, 5.62, 31.66], [4.29, 8.49, 31.61], [1.98, 7.08, 30.8], [1.98, 9.9, 30.8], [4.31, 9.9, 29.23], [4.29, 7.1, 29.18], [1.98, 8.5, 28.27], [1.99, 11.3, 28.05], [4.27, 8.56, 26.82], [4.35, 5.85, 26.75], [1.91, 9.85, 25.33], [2.18, 6.94, 24.91], [4.28, 4.26, 38.96], [4.28, 1.25, 38.95], [1.98, 2.76, 38.29], [1.98, 5.62, 38.16], [4.29, 2.75, 36.65], [4.28, 11.36, 36.55], [1.98, 4.21, 35.79], [1.98, 1.3, 35.79], [4.29, 1.3, 34.09], [4.29, 4.21, 34.09], [1.98, 5.62, 33.28], [1.98, 2.75, 33.24], [4.29, 11.36, 31.66], [4.29, 2.75, 31.61], [1.98, 1.34, 30.8], [1.98, 4.16, 30.8], [4.29, 4.19, 29.1], [4.29, 1.36, 29.1], [1.97, 2.75, 28.2], [2.02, 5.68, 28.1], [4.24, 2.75, 26.68], [4.3, 11.25, 26.76], [1.89, 4.04, 25.58], [1.94, 1.41, 25.58]], "largest_force_eV_per_A": 0.041}, "notes_on_the_results": {"warnings": ["The joined cell has rearranged, moving an atom of As in As₂SO₆ by 2.1 Å, and another search could end elsewhere.", "The crystals have begun to react or mix, and the values include that. These atoms have lost at least half of their shortest bonds to their own crystal, and are bonded to the other: 2 O of As₂SO₆ (from As to Ti) and 2 As of As₂SO₆ (from O to Ti)."]}, "run_times": ["structure search with the learned potential PET-MAD and D3 (120 atoms): 474 s on 16 vCPUs (AMD EPYC).", "r²SCAN+rVV10 potentials and edges of a bulk crystal in our DFT code (18 atoms): 10 s on 16 vCPUs (Intel Xeon).", "HSE06 band edges of a bulk crystal in our DFT code (18 atoms): 16 s on 16 vCPUs (AMD EPYC).", "r²SCAN+rVV10 relaxation of a slab in our DFT code, 5 runs (48 to 120 atoms): 54 to 616 s each on 16 vCPUs (AMD EPYC, Intel Xeon).", "r²SCAN+rVV10 single point of a slab in our DFT code, 5 runs (48 to 120 atoms): 62 to 273 s each on 16 vCPUs (AMD EPYC)."]}